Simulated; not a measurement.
{"material": "Fm-3m HfB₁₂(100) on Pmc2₁ AlGaN₂(100) [wurtzite (11-20)]", "family": "metals on semiconductors and insulators", "design": {"substrate": "AlGaN2", "film": "HfB12", "fit": 1}, "method": "One abrupt interface between two stoichiometric slabs in vacuum, at 0 K, with the film strained to the substrate. Indices are on the axes of each space group's standard setting. Each crystal was relaxed beforehand in r²SCAN+rVV10 in VASP. The learned potential PET-MAD ranked its faces and endings, and with D3 chose the arrangement, and but for magnetic metals and some other magnets set the film's thinning and inner displacements and each slab's far face, which DFT holds as they are. r²SCAN+rVV10 in our DFT code (PAW, 480 eV, dipole correction) relaxed up to 6 Å on each side of the interface, and the same atoms of each slab alone, for up to three pairs of endings. The values are those of the pair with the highest work of separation less the cost of its two cuts, which is the potential's less what the bare slabs gain in DFT. Band edges are those of the unstrained bulk crystals in HSE06, plus any spin–orbit shift from r²SCAN in VASP, lined up by the atoms' potentials in each slab's middle, and followed to the interface along any field there.", "check_against_measurements": {"summary": "The barriers were compared with published measurements on 249 pairs, whatever face was measured and with a pair's two barriers related by its measured gap, and were 0.45 eV off for electrons and 0.53 for holes (root mean square), with the largest misses on wide gaps. Their differences between two substrates under one metal beat predicting none, though for electrons only narrowly without the gaps of over 5 eV, but those between two metals on one substrate didn't: they were 0.44 eV off against 0.38, though 70% of those measured at 0.2 eV or more had the right sign. The works were compared with those of 62 pairs, mostly from liquid drops on ceramics or glass and then raised by 28% (the median by which the solid metals' calculated surface energies exceed their liquids' measured surface tensions), and were 0.76 J/m² too high on average, most of all on nitrides, SiC and diamond, and their differences were worse than predicting none (1.04 against 0.54 J/m²). The dipole is unchecked. Where two metals' barriers were calculated to differ by 0.65 eV or more, the measured difference was typically a third of that, so a ranking of metals is the calculation's, and may not hold in real contacts. The 25 electron barriers that were calculated at 0.6 eV or less, with 1.5 eV or more for holes, were 0.5 eV too low on average. About a fifth of the library was added after this comparison: most of its magnets, ordered alloys and semimetals, every crystal of over 24 atoms, and those with Pr, Nd or a noble gas. Eleven electron barriers with those metals, seven of them Cr's, were then 0.77 eV off, or 0.43 without Cr on BN, which was 2.2 eV too low. Three more were stopped unfinished.", "properties": {"electron barrier": {"bar": "missed, with an error in a change of substrate of 0.63 eV, against a bar of 0.40 and 1.31 for predicting no change", "least_change_taken_as_resolved": "0.65 eV"}, "hole barrier": {"bar": "missed, with an error in a change of substrate of 0.80 eV, against a bar of 0.40 and 1.71 for predicting no change", "least_change_taken_as_resolved": "0.8 eV"}}, "failed": {"a barrier's change between two metals on one substrate": "an error of 0.44 eV, against a bar of 0.40 and 0.38 for predicting no change", "work of separation": "an error in a change of 1.04 J/m², against a bar of 0.45 and 0.54 for predicting no change"}}, "known_limit": "Against measurements of liquid metals on crystals with a gap, this method's works of separation did worse than predicting no change. They are those of ideal, clean faces, and can be many times the measured ones, above all on diamond, SiC and nitrides.", "warnings": ["Under this face, AlGaN₂'s ordered cell has planes with unlike shares of Ga and Al, where a random alloy's are alike. So its bare levels and the values belong to this ordering and ending, and needn't be the alloy's.", "AlGaN₂ is a small ordered cell, which stands for a crystal whose mixed atoms are usually disordered. Its gap and band edges may differ from a random one's by a few tenths of an eV.", "Nothing tests how far the two crystals would react in time, or whether this interface could be grown. Other faces, endings or oxygen contents can give very different values."], "substrate": {"formula": "AlGaN2", "space_group": "Pmc2_1", "lattice_lengths_A": [3.141, 5.435, 5.088], "face": "(100)", "cells_in_the_ending": 1, "outer_planes_before_relaxing": "Ga₂N₂, Al₂N₂ at 1.6 Å", "on_the_relaxed_bare_face": "each element's outermost atom lies at a depth of 0.0 Å for N, 0.2 Å for Ga and 1.5 Å for Al", "hse06_gap_eV": 4.39, "r2scan_rvv10_gap_without_spin_orbit_coupling_eV": 3.55, "spin_orbit_coupling_included": true, "bare_ionisation_energy_eV": 6.97, "bare_electron_affinity_eV": 2.58}, "film": {"formula": "HfB12", "space_group": "Fm-3m", "lattice_lengths_A": [7.364, 7.364, 7.364], "face": "(100)", "cells_in_the_ending": 1, "outer_planes_before_relaxing": "B₄, B₄ at 1.2 Å, HfB₄ at 2.4 Å", "on_the_relaxed_bare_face": "each element's outermost atom lies at a depth of 0.0 Å for B and 2.5 Å for Hf", "note": "The lattice lengths are the unstrained crystal's, and the bare levels the strained film's.", "bare_work_function_eV": 4.83}, "fit": "1 cell of HfB₁₂(100) on 1 of AlGaN₂(100), with [01-1] along [001], in 27.7 Å² and 87 atoms; the film is strained by +4.4% and −2.3% in the plane and −0.4% along its normal", "values": {"electron_barrier_eV": 1.94, "hole_barrier_eV": 2.45, "work_of_separation_J_per_m2": 3.32, "shortest_distance_across_A": 1.51, "interface_dipole_eV": 0.31}, "standard_errors": {"work_of_separation_J_per_m2": 0.03, "electron_barrier_eV": 0.09, "hole_barrier_eV": 0.09, "interface_dipole_eV": 0.24}, "definitions": {"electron_barrier_eV": "The substrate's conduction edge less the Fermi level.", "hole_barrier_eV": "The Fermi level less the substrate's valence edge.", "work_of_separation_J_per_m2": "The energy to part the interface into two relaxed slabs, with the film still strained.", "shortest_distance_across_A": "The shortest distance between an atom of the substrate and one of the film.", "interface_dipole_eV": "How far joining raises the film's levels against the substrate's, from where a common vacuum level puts them.", "standard_errors": "Rough allowances for tied endings, a field in a slab, charge in r²SCAN's bands or a semimetal's gap on the k-mesh. They aren't statistical, and leave out the method's own error."}, "search": ["the learned potential PET-MAD, with D3's dispersion, relaxed 32 placings of 4 pairs of endings, and has a work of separation of 3.62 J/m² for this one", "AlGaN₂ ends, before relaxing and in one cell of its face, in Ga₂N₂, Al₂N₂ at 1.6 Å", "HfB₁₂ ends, before relaxing and in one cell of its face, in B₄, B₄ at 1.2 Å, HfB₄ at 2.4 Å", "AlGaN₂'s indices are on its ordered cell's axes, and its (100) is the (11-20) face of its parent wurtzite"], "other_endings": ["in the same DFT with AlGaN₂ ending in Al₂N₂, Ga₂N₂ at 1.6 Å, which ranks 0.06 J/m² behind: electron barrier 1.75 eV, hole barrier 2.64 eV, dipole +0.78 eV and work of separation 3.26 J/m², with a bare ionisation energy of 6.69 eV for AlGaN₂ and B–N nearest across (its joined cell's furthest atom, of B, moved 0.49 Å)", "in the same DFT with AlGaN₂ ending in Al₂N₂, Ga₂N₂ at 1.6 Å and HfB₁₂ ending in HfB₄, B₄ at 1.3 Å, B₄ at 2.4 Å, which ranks 0.78 J/m² behind: electron barrier 1.60 eV, hole barrier 2.79 eV, dipole +0.32 eV and work of separation 2.54 J/m², with a bare ionisation energy of 6.69 eV for AlGaN₂, a bare work function of 4.21 eV for HfB₁₂ and B–N nearest across (its joined cell's furthest atom, of B, moved 0.41 Å)", "another pair of endings ties with the first, in this ranking or in the potential's alone, so its values could have come first"], "bonding": "shortest distance across 1.51 Å (B–N, the film's atom first); contacts within 1.17 times their covalent radii and 0.7 Å of both atoms' shortest: B–N 7.2 per nm² at 1.51 Å, B–Ga 7.2 per nm² at 2.15–2.16 Å", "structure": {"cell_A": [[5.088, 0.0, 0.0], [0.0, 5.435, 0.0], [0.0, 0.0, 43.2]], "symbols": "Al Al N N Ga Ga N N Al Al N N Ga Ga N N Al Al N N Ga Ga N N Al Al N N Ga Ga N N Al Al N N Ga Ga N N Al Al N N Ga Ga N N Hf B B B B B B B B B B B B Hf B B B B B B B B B B B B Hf B B B B B B B B B B B B", "substrate_atoms": 48, "positions_from_the_learned_potential_A": [[2.45, 3.44, 7.46], [4.99, 1.99, 7.45], [0.69, 3.59, 7.24], [3.23, 1.84, 7.24], [0.01, 4.53, 8.76], [2.55, 0.9, 8.76], [3.14, 4.5, 8.81], [0.6, 0.94, 8.81], [2.55, 3.61, 10.4], [0.0, 1.82, 10.4], [0.65, 3.59, 10.37], [3.19, 1.84, 10.37], [0.0, 4.52, 11.95], [2.55, 0.91, 11.95], [3.13, 4.49, 11.95], [0.59, 0.94, 11.95], [2.54, 3.62, 13.52], [5.09, 1.82, 13.52], [0.66, 3.58, 13.52], [3.2, 1.85, 13.52], [5.09, 4.52, 15.09], [2.54, 0.92, 15.09], [3.12, 4.49, 15.09], [0.58, 0.94, 15.09], [2.54, 3.62, 16.66], [5.09, 1.82, 16.66], [0.66, 3.58, 16.66], [3.2, 1.85, 16.66], [5.09, 4.52, 18.23], [2.54, 0.92, 18.23], [3.12, 4.49, 18.23], [0.58, 0.94, 18.23], [2.54, 3.62, 19.79], [5.08, 1.82, 19.79], [0.65, 3.58, 19.81], [3.19, 1.85, 19.8], [5.08, 4.53, 21.36], [2.53, 0.91, 21.36], [3.12, 4.5, 21.36], [0.58, 0.94, 21.37], [2.54, 3.62, 22.9], [5.07, 1.82, 22.91], [0.65, 3.57, 22.94], [3.19, 1.86, 22.93], [0.02, 4.46, 24.53], [2.59, 1.01, 24.57], [3.11, 4.55, 24.43], [0.58, 0.92, 24.46], [4.1, 2.83, 35.42], [1.62, 2.11, 35.64], [1.77, 3.78, 35.91], [4.74, 5.23, 35.76], [3.09, 5.02, 35.96], [2.4, 4.51, 34.46], [0.58, 0.96, 34.83], [0.68, 4.46, 34.64], [2.49, 0.88, 34.78], [3.22, 3.6, 33.3], [4.98, 1.75, 33.45], [4.99, 3.6, 33.36], [3.22, 1.74, 33.45], [1.58, 5.37, 32.15], [4.14, 4.52, 32.12], [4.13, 0.82, 32.17], [2.38, 2.59, 32.13], [0.75, 2.61, 32.15], [4.99, 1.72, 30.89], [3.25, 3.55, 30.89], [3.25, 1.72, 30.89], [4.99, 3.55, 30.89], [0.7, 0.84, 29.7], [2.44, 4.45, 29.73], [2.46, 0.84, 29.67], [0.7, 4.43, 29.67], [4.13, 2.64, 28.69], [1.54, 1.78, 28.46], [1.66, 3.53, 28.44], [4.93, 5.4, 28.44], [3.28, 5.27, 28.43], [2.25, 4.68, 27.03], [0.87, 0.62, 27.07], [0.57, 4.27, 27.28], [2.58, 1.01, 27.28], [3.05, 3.87, 25.76], [0.15, 1.47, 25.78], [4.78, 3.15, 26.24], [3.48, 2.11, 26.21]], "relaxed_positions_A": [[2.45, 3.44, 7.46], [4.99, 1.99, 7.45], [0.69, 3.59, 7.24], [3.23, 1.84, 7.24], [0.01, 4.53, 8.76], [2.55, 0.9, 8.76], [3.14, 4.5, 8.81], [0.6, 0.94, 8.81], [2.55, 3.61, 10.4], [0.0, 1.82, 10.4], [0.65, 3.59, 10.37], [3.19, 1.84, 10.37], [0.0, 4.52, 11.95], [2.55, 0.91, 11.95], [3.13, 4.49, 11.95], [0.59, 0.94, 11.95], [2.54, 3.62, 13.52], [5.09, 1.82, 13.52], [0.66, 3.58, 13.52], [3.2, 1.85, 13.52], [5.09, 4.52, 15.09], [2.54, 0.92, 15.09], [3.12, 4.49, 15.09], [0.58, 0.94, 15.09], [2.54, 3.62, 16.66], [5.09, 1.82, 16.66], [0.66, 3.58, 16.66], [3.2, 1.85, 16.66], [5.09, 4.52, 18.23], [2.54, 0.92, 18.23], [3.12, 4.49, 18.23], [0.58, 0.94, 18.23], [2.54, 3.62, 19.8], [5.08, 1.82, 19.8], [0.65, 3.58, 19.8], [3.19, 1.85, 19.8], [5.07, 4.52, 21.37], [2.53, 0.91, 21.37], [3.12, 4.5, 21.36], [0.57, 0.94, 21.37], [2.53, 3.62, 22.92], [5.07, 1.81, 22.93], [0.65, 3.57, 22.93], [3.19, 1.86, 22.92], [0.02, 4.45, 24.54], [2.6, 1.0, 24.58], [3.1, 4.54, 24.44], [0.58, 0.92, 24.49], [4.13, 2.84, 35.48], [1.65, 2.12, 35.7], [1.8, 3.79, 35.97], [4.77, 5.24, 35.82], [3.12, 5.03, 36.02], [2.43, 4.52, 34.52], [0.62, 0.98, 34.89], [0.71, 4.48, 34.7], [2.52, 0.9, 34.84], [3.26, 3.61, 33.36], [5.02, 1.77, 33.51], [5.02, 3.61, 33.42], [3.25, 1.76, 33.51], [1.61, 5.38, 32.21], [4.18, 4.53, 32.18], [4.16, 0.84, 32.23], [2.42, 2.6, 32.19], [0.78, 2.63, 32.21], [5.03, 1.74, 30.96], [3.28, 3.56, 30.95], [3.28, 1.74, 30.95], [5.02, 3.57, 30.95], [0.71, 0.86, 29.74], [2.48, 4.46, 29.79], [2.48, 0.85, 29.74], [0.74, 4.46, 29.74], [4.16, 2.67, 28.66], [1.59, 1.79, 28.51], [1.69, 3.56, 28.51], [4.96, 5.39, 28.5], [3.31, 5.29, 28.49], [2.28, 4.69, 27.09], [0.91, 0.64, 27.14], [0.6, 4.29, 27.33], [2.62, 1.02, 27.34], [3.06, 3.88, 25.8], [0.18, 1.47, 25.83], [4.81, 3.2, 26.26], [3.49, 2.11, 26.21]], "largest_force_eV_per_A": 0.058}, "run_times": ["structure search with the learned potential PET-MAD and D3 (87 atoms): 172 s on 16 vCPUs (Intel Xeon).", "r²SCAN+rVV10 potentials and edges of a bulk crystal in our DFT code (8 atoms): 5 s on 16 vCPUs (AMD EPYC).", "HSE06 band edges of a bulk crystal in our DFT code (8 atoms): 7 s on 16 vCPUs (AMD EPYC).", "r²SCAN+rVV10 relaxation of a slab in our DFT code, 7 runs (39 to 87 atoms): 46 to 243 s each on 16 vCPUs (AMD EPYC, Intel Xeon).", "r²SCAN+rVV10 single point of a slab in our DFT code, 7 runs (39 to 87 atoms): 19 to 120 s each on 16 vCPUs (AMD EPYC, Intel Xeon)."]}